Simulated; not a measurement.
{"subject": "Diffusion of O as an interstitial along the coincidence interface of C54 TiSi2(001) with Ti-terminated TiN(111)", "series": ["Interstitials diffusing along the coincidence interface of C54 TiSi2(001) with Ti-terminated TiN(111), in which the moving element changes", "Diffusion of O as an interstitial along interfaces of TiSi2 (C54), in which the liner or cap changes"], "method": "Plane-wave PAW r²SCAN, at a cutoff of 540 eV, with no spin–orbit coupling, zero-point energy, tunnelling or entropy. The periodic cell has 259 sites and one defect, 12.6 Å from its images. Its size is fixed, as are the atoms at its second interface, 13.0 Å away through the TiSi2 and 9.7 Å on the other side. The perfect crystal's cell has 96 sites, and meshes that are about as dense. A learned potential proposed the defect's forms and the hops between them, some of several atoms at once, from 4.5 Å into the TiSi2, where heights are negative, to 1.0 Å beyond the interface. The guest wasn't tried on the sites of the TiN or inside that, where it may lie lower. An optimiser of ours then relaxed on r²SCAN's forces the forms that might be lowest, and the forms and saddles of the lowest routes, aiming at 0.03 eV/Å, on 4 k-points and with a Gaussian smearing of 0.25 eV. Those runs had no spin. For some lesser hop it found only a path that stays under the route's top, and no saddle. Hops in which atoms pass from site to site in a ring round the cell, or that take an antisite about half its width from the rest of the defect, were left out. Each relaxed hop was traced from end to end, in steps that move no atom by more than about 1 Å, so a short one may have no points but its ends and its top. No frequencies were calculated. Each energy is a single point on 19 k-points, with a search for lower electronic states, extrapolated from a smearing of 0.15 eV. There the program solves a few k-points and interpolates to the rest, and the search's trials take a coarser mesh. The other methods are such single points on r²SCAN's deciding structures, on 19 k-points, scaled to their own volume of TiSi2: PBEsol (510 eV, lengths × 0.996) and RPBE (510 eV, lengths × 1.0114). Lengths, charges and moments are r²SCAN's. A route is a chain of hops that carries O on without end, at least partly along the named direction, and its migration barrier is its highest point over that defect's lowest form. Each migration barrier counts from the lowest state in its own cell, so where the interface binds the mover it can have a higher one than the crystal and still carry more.", "known_errors": "In random cases without a gap, a second search, twice as hard and on another potential, changed the easiest direction's value by 0.03 eV on average (2% of the mean value), and by over 0.1 eV in 4 of 32, and the other direction's by 0.02 eV on average (1% of the mean value), and by over 0.1 eV in 3 of 32. In tests, mostly of metals' grain boundaries, a new search in a cell of about twice the area changed the easiest direction's value by 0.15 eV on average (8% of the mean value), and by over 0.1 eV in 7 of 12, and the other direction's by 0.13 eV on average (6% of the mean value), and by over 0.1 eV in 3 of 11. One ordered boundary or interface at 0 K isn't a real one, which is more disordered and has many routes.", "lab_check": "This sort missed its lab check, of activation energies along wires' interfaces. Differences between liners or caps were off by 0.39 eV, or 128% of their measured size. Real liners and caps are often amorphous, and ours are crystals.", "clean_interface": {"method": "r²SCAN", "surface_cells_of_wire_and_partner": [7, 19], "angle_between_their_shortest_lattice_vectors_deg": 4.2, "wire_strain_percent": 0, "partner_principal_strains_percent": [-3.1, -3.6], "wire_thickness_A": 13.0, "partner_thickness_A": 9.7, "wire_atoms_in_a_full_layer": 21, "wire_atoms_added_at_the_interface": 0, "wires_outer_layers": [{"atoms": 21, "spacing_from_the_partners_first_layer_A": 2.31}], "pairs_across_the_interface": {"Si-N": {"shortest_A": 3.43}, "Si-Ti": {"shortest_A": 2.47, "within_3.25_A": {"pairs_per_nm2": 26.2, "mean_A": 2.76}}, "Ti-N": {"shortest_A": 3.65}, "Ti-Ti": {"shortest_A": 2.58, "within_3.84_A": {"pairs_per_nm2": 21.8, "mean_A": 3.21}}}, "work_of_separation_J_m2": 3.96, "work_of_parting_one_layer_within_the_wire_J_m2": 2.94, "doubts": ["Some of these results are doubtful; see the notes after them."], "found_by": "learned potentials' searches over translations and the number of the wire's formula units, with the lowest forms relaxed in r²SCAN. The orientation and termination were chosen, and the interface was kept sharp.", "notes_on_the_results": {"doubts": ["It has an electronic state 0.27 eV a cell below the one in which it was relaxed."]}}, "doubts": ["Some of these results are doubtful; see the notes after them."], "in_the_perfect_crystal": [{"defect": "O as an interstitial", "searched": {"PET-MAD": {"starts": 45, "forms": 6, "paths": 210}, "r²SCAN": {"forms": 4, "paths": 4, "further_tops_looked_at": 14}}, "forms": [{"form": "A", "O": {"neighbours_A": {"Si": [1.75, 1.76], "Ti": [1.94]}, "next_atom_beyond_those_A": 2.35, "Voronoi_volume_A3": 9.5, "Bader_charge_e": -1.71}, "over_the_lowest_form_eV": {"r²SCAN": 0.0}}, {"form": "B", "O": {"neighbours_A": {"Si": [1.68, 1.68]}, "next_atom_beyond_those_A": 2.24, "Voronoi_volume_A3": 9.8, "Bader_charge_e": -1.77}, "over_the_lowest_form_eV": {"r²SCAN": 0.04}}, {"form": "C", "O": {"neighbours_A": {"Si": [1.77, 1.79], "Ti": [1.97, 2.0]}, "next_atom_beyond_those_A": 2.73, "Voronoi_volume_A3": 9.6, "Bader_charge_e": -1.69}, "over_the_lowest_form_eV": {"r²SCAN": 0.13}}, {"form": "D", "O": {"neighbours_A": {"Si": [1.65], "Ti": [1.86]}, "next_atom_beyond_those_A": 2.32, "Voronoi_volume_A3": 9.9, "Bader_charge_e": -1.52}, "over_the_lowest_form_eV": {"r²SCAN": 0.37}}], "main_hops": [{"hop": 1, "between_forms": ["C", "C"], "atoms_that_move_A": [["O", 1.17]], "O_at_the_top": {"neighbours_A": {"Si": [1.77, 1.79], "Ti": [1.97, 2.0]}, "next_atom_beyond_those_A": 2.73, "Voronoi_volume_A3": 9.6, "Bader_charge_e": -1.69}, "top": "Its higher end, as no barrier was found between the two.", "top_over_its_two_ends_eV": {"r²SCAN": [0.0, 0.0]}, "top_over_the_lowest_form_eV": {"r²SCAN": 0.13}}, {"hop": 2, "between_forms": ["C", "D"], "atoms_that_move_A": [["O", 0.96]], "O_at_the_top": {"neighbours_A": {"Si": [1.66], "Ti": [1.87, 2.08]}, "next_atom_beyond_those_A": 2.36, "Voronoi_volume_A3": 10.0, "Bader_charge_e": -1.52}, "top_over_its_two_ends_eV": {"r²SCAN": [0.33, 0.09]}, "top_over_the_lowest_form_eV": {"r²SCAN": 0.46}}], "lowest_route_in_any_direction": {"hops_in_a_repeat": 6, "repeat_A": 4.78, "highest_hop": 2, "migration_barrier_eV": {"r²SCAN": 0.46, "PBEsol": 0.36, "RPBE": 0.35}}}], "at_the_interface": [{"defect": "O as an interstitial", "searched": {"PET-MAD": {"starts": 224, "forms": 127, "paths": 464}, "r²SCAN": {"forms": 23, "paths": 12, "further_tops_looked_at": 19}}, "forms": [{"form": "A", "O": {"height_A": 0.1, "neighbours_A": {"Ti": [1.93, 1.99, 2.0, 2.01], "Si": [2.28]}, "next_atom_beyond_those_A": 2.77, "Voronoi_volume_A3": 9.9, "moment_muB": -0.0}, "over_the_lowest_form_eV": {"r²SCAN": 0.0}}, {"form": "B", "O": {"height_A": 0.05, "neighbours_A": {"Ti": [1.91, 1.99, 2.03, 2.05]}, "next_atom_beyond_those_A": 2.74, "Voronoi_volume_A3": 11.7, "moment_muB": -0.0}, "atoms_between_sites": ["O", "Si", "Si"], "host_atoms_well_off_their_sites": 2, "over_the_lowest_form_eV": {"r²SCAN": 0.01}}, {"form": "C", "O": {"height_A": 0.04, "neighbours_A": {"Si": [1.95], "Ti": [1.99, 2.03, 2.05, 2.06]}, "next_atom_beyond_those_A": 2.73, "Voronoi_volume_A3": 9.5, "moment_muB": -0.0}, "over_the_lowest_form_eV": {"r²SCAN": 0.33}}, {"form": "D", "O": {"height_A": -0.05, "neighbours_A": {"Si": [1.9], "Ti": [2.01, 2.03, 2.08, 2.19]}, "next_atom_beyond_those_A": 2.7, "Voronoi_volume_A3": 9.9, "moment_muB": 0.0}, "over_the_lowest_form_eV": {"r²SCAN": 0.55}}, {"form": "E", "O": {"height_A": -0.13, "neighbours_A": {"Si": [1.86], "Ti": [2.02, 2.03, 2.09, 2.22]}, "next_atom_beyond_those_A": 2.56, "Voronoi_volume_A3": 9.8, "moment_muB": 0.0}, "atoms_between_sites": ["O", "Si"], "over_the_lowest_form_eV": {"r²SCAN": 0.72}}, {"form": "F", "O": {"height_A": -0.01, "neighbours_A": {"Si": [1.77], "Ti": [2.04, 2.07, 2.07, 2.1]}, "next_atom_beyond_those_A": 2.87, "Voronoi_volume_A3": 9.7, "moment_muB": -0.0}, "atoms_between_sites": ["O", "Si"], "host_atoms_well_off_their_sites": 1, "over_the_lowest_form_eV": {"r²SCAN": 0.84}}, {"form": "G", "O": {"height_A": -0.12, "neighbours_A": {"Si": [1.85], "Ti": [2.01, 2.06, 2.09, 2.29]}, "next_atom_beyond_those_A": 2.59, "Voronoi_volume_A3": 10.3, "moment_muB": 0.0}, "over_the_lowest_form_eV": {"r²SCAN": 0.97}}, {"form": "H", "O": {"height_A": -0.09, "neighbours_A": {"Si": [1.75], "Ti": [2.07, 2.07, 2.11, 2.13]}, "next_atom_beyond_those_A": 2.53, "Voronoi_volume_A3": 10.1, "moment_muB": -0.0}, "atoms_between_sites": ["O", "Si"], "host_atoms_well_off_their_sites": 1, "over_the_lowest_form_eV": {"r²SCAN": 0.99}}, {"form": "I", "O": {"height_A": -0.11, "neighbours_A": {"Si": [1.71], "Ti": [1.96, 2.12, 2.28]}, "next_atom_beyond_those_A": 2.35, "Voronoi_volume_A3": 10.2, "moment_muB": 0.0}, "atoms_between_sites": ["O", "Si"], "host_atoms_well_off_their_sites": 1, "over_the_lowest_form_eV": {"r²SCAN": 1.07}}], "main_hops": [{"hop": 1, "between_forms": ["I", "D"], "atoms_that_move_A": [["O", 2.23], ["Si", 1.28]], "O_at_the_top": {"height_A": -0.06, "neighbours_A": {"Si": [1.68], "Ti": [1.98, 2.1, 2.2]}, "next_atom_beyond_those_A": 2.36, "Voronoi_volume_A3": 9.8, "moment_muB": -0.01}, "top_over_its_two_ends_eV": {"r²SCAN": [0.59, 1.1]}, "top_over_the_lowest_form_eV": {"r²SCAN": 1.65}}, {"hop": 2, "between_forms": ["G", "C"], "atoms_that_move_A": [["O", 1.91], ["Si", 0.93]], "O_at_the_top": {"height_A": -0.21, "neighbours_A": {"Si": [1.7], "Ti": [2.04, 2.04]}, "next_atom_beyond_those_A": 2.42, "Voronoi_volume_A3": 10.5, "moment_muB": 0.0}, "top_over_its_two_ends_eV": {"r²SCAN": [0.72, 1.36]}, "top_over_the_lowest_form_eV": {"r²SCAN": 1.69}}, {"hop": 3, "between_forms": ["H", "D"], "atoms_that_move_A": [["O", 1.75], ["Si", 0.99], ["Si", 0.81]], "O_at_the_top": {"height_A": -0.24, "neighbours_A": {"Si": [1.7], "Ti": [2.01, 2.11]}, "next_atom_beyond_those_A": 2.56, "Voronoi_volume_A3": 10.9, "moment_muB": -0.0}, "top_over_its_two_ends_eV": {"r²SCAN": [0.74, 1.19]}, "top_over_the_lowest_form_eV": {"r²SCAN": 1.74}}, {"hop": 4, "between_forms": ["F", "E"], "atoms_that_move_A": [["O", 1.74], ["Si", 0.91]], "O_at_the_top": {"height_A": -0.3, "neighbours_A": {"Si": [1.71], "Ti": [2.0, 2.17]}, "next_atom_beyond_those_A": 2.49, "Voronoi_volume_A3": 10.7, "moment_muB": -0.0}, "top_over_its_two_ends_eV": {"r²SCAN": [0.99, 1.11]}, "top_over_the_lowest_form_eV": {"r²SCAN": 1.83}}], "lowest_route_along_[110]": {"hops_in_a_repeat": 12, "repeat_A": {"[110]": 2.32, "the normal to [110]": 12.4}, "highest_hop": 4, "migration_barrier_eV": {"r²SCAN": 1.83, "PBEsol": 1.72, "RPBE": 1.65}}, "lowest_route_along_the_normal_to_[110]": {"hops_in_a_repeat": 12, "repeat_A": {"[110]": 2.32, "the normal to [110]": 12.4}, "highest_hop": 4, "migration_barrier_eV": {"r²SCAN": 1.83, "PBEsol": 1.72, "RPBE": 1.65}}}], "result": {"in the perfect crystal": {"migration_barrier_eV": {"r²SCAN": 0.46, "PBEsol": 0.36, "RPBE": 0.35}}, "along [110]": {"migration_barrier_eV": {"r²SCAN": 1.83, "PBEsol": 1.72, "RPBE": 1.65}}, "along the normal to [110]": {"migration_barrier_eV": {"r²SCAN": 1.83, "PBEsol": 1.72, "RPBE": 1.65}}, "segregation_energy_eV_negative_if_bound": {"r²SCAN": -2.77, "PBEsol": -2.72, "RPBE": -2.59}, "easiest_top_over_the_lowest_state_in_the_perfect_crystal_eV": {"r²SCAN": -0.94, "PBEsol": -1.01, "RPBE": -0.94}, "easiest_direction_less_the_perfect_crystal_eV": {"r²SCAN": 1.37, "PBEsol": 1.36, "RPBE": 1.3}, "agreement": "The methods agree on the sign. In r²SCAN, PBEsol and RPBE the migration barrier is higher along the interface. They span 0.07 eV, or 5% of the largest.", "with_the_segregation_energy_counted": {"about": "That difference plus the segregation energy is the change in the activation energy of the flux that this defect carries, while it's dilute and in equilibrium with the perfect crystal. A strongly bound one soon fills its sites, and then gains less. Another defect may carry more.", "easiest_direction_less_the_perfect_crystal_eV": {"r²SCAN": -1.4, "PBEsol": -1.36, "RPBE": -1.29}, "agreement": "The methods agree on the sign. In r²SCAN, PBEsol and RPBE that flux has a lower activation energy along the interface. They span 0.11 eV, or 8% of the largest."}, "log10_rates": {"about": "The common logarithm of (kT/h) exp(−E/kT), per second, with that migration barrier as E. The prefactor is assumed, and entropies and correlation are left out, so it may be off by a few powers of ten. It's for a defect that is already there.", "at_100_C": {"easiest direction": {"r²SCAN": -11.8, "PBEsol": -10.3, "RPBE": -9.4, "spread": 2.4}, "perfect crystal": {"r²SCAN": 6.7, "PBEsol": 8.0, "RPBE": 8.2, "spread": 1.5}}, "at_400_C": {"easiest direction": {"r²SCAN": -0.6, "PBEsol": 0.3, "RPBE": 0.8, "spread": 1.4}, "perfect crystal": {"r²SCAN": 9.7, "PBEsol": 10.5, "RPBE": 10.5, "spread": 0.8}}}}, "structures": {"of": "O as an interstitial, at the interface, relaxed in r²SCAN", "cell_A": [[11.873, 4.1324, 0.0], [2.3153, 12.3972, 0.0], [-0.4881, -0.3071, 22.7451]], "interface_at_z_A": 11.37, "symbols": "Ti Si Si Ti Si Si Ti Si Si Ti Si Si Ti Si Si Ti Si Si Ti Si Si N N N N N N N N N N N N N N N N N N N Ti Ti Ti Ti Ti Ti Ti Ti Ti Ti Ti Ti Ti Ti Ti Ti Ti Ti Ti Ti Si Si Ti Si Si Ti Si Si Ti Si Si Ti Si Si Ti Si Si Ti Si Si Ti Si Si Ti Si Si Ti Si Si Ti Si Si Ti Si Si Ti Si Si Ti Si Si Ti Si Si Ti Si Si Ti Si Si Ti Si Si Ti Si Si Ti Si Si Ti Si Si Ti Si Si Ti Si Si Ti Si Si Ti Si Si Ti Si Si Ti Si Si Ti Si Si Ti Si Si Ti Si Si Ti Si Si Ti Si Si Ti Si Si Ti Si Si Ti Si Si Ti Ti Ti Ti Ti Ti Ti Ti Ti Ti Ti Ti Ti Ti Ti Ti Ti Ti Ti N N N N N N N N N N N N N N N N N N N Ti Ti Ti Ti Ti Ti Ti Ti Ti Ti Ti Ti Ti Ti Ti Ti Ti Ti Ti N N N N N N N N N N N N N N N N N N N Ti Ti Ti Ti Ti Ti Ti Ti Ti Ti Ti Ti Ti Ti Ti Ti Ti Ti Ti O", "lowest_form_A": [[10.78, 3.99, 22.34], [1.66, 9.38, 22.08], [3.86, 11.01, 22.12], [1.28, 3.96, 22.32], [1.2, 1.2, 22.13], [3.49, 2.71, 22.09], [6.07, 3.89, 22.26], [8.49, 13.6, 22.07], [10.8, 15.09, 22.11], [3.9, 8.21, 22.34], [3.76, 5.58, 22.23], [6.18, 6.66, 22.09], [8.49, 8.15, 22.32], [8.52, 5.52, 22.1], [10.83, 6.71, 22.5], [6.21, 12.27, 22.3], [6.18, 9.6, 22.48], [8.54, 10.79, 22.1], [10.92, 12.4, 22.26], [10.83, 9.56, 22.09], [1.32, 6.6, 22.24], [5.99, 2.88, 18.67], [3.14, 3.07, 18.7], [6.67, 12.86, 18.7], [7.94, 10.29, 18.73], [1.49, 0.72, 18.71], [5.06, 10.46, 18.77], [6.32, 7.89, 18.76], [10.49, 5.06, 18.76], [2.17, 10.71, 18.74], [3.45, 8.09, 18.72], [4.68, 5.48, 18.72], [11.15, 15.07, 18.68], [12.44, 12.46, 18.71], [1.85, 5.72, 18.75], [9.55, 12.66, 18.68], [10.83, 10.04, 18.68], [12.1, 7.46, 18.77], [9.22, 7.67, 18.74], [7.62, 5.27, 18.7], [6.11, 4.57, 19.76], [3.23, 4.67, 19.95], [4.56, 2.11, 19.88], [8.08, 11.99, 19.93], [1.66, 2.39, 19.91], [5.14, 12.14, 19.87], [6.49, 9.55, 20.03], [10.57, 6.72, 20.02], [0.03, -0.02, 19.91], [3.5, 9.74, 19.92], [4.81, 7.1, 19.93], [8.97, 4.28, 19.94], [12.47, 14.15, 19.89], [1.94, 7.45, 19.95], [9.67, 14.33, 19.91], [10.93, 11.7, 19.77], [12.23, 9.16, 19.92], [9.32, 9.36, 19.87], [7.72, 6.92, 19.89], [12.56, 14.66, 1.53], [3.04, 9.12, 1.64], [3.07, 11.91, 1.62], [0.72, 2.24, 1.72], [5.36, 13.28, 1.6], [3.09, 3.68, 1.63], [5.43, 2.27, 1.52], [10.12, 13.28, 1.57], [7.87, 3.67, 1.59], [3.06, 6.4, 1.68], [5.37, 5.01, 1.6], [5.49, 7.78, 1.7], [7.81, 6.39, 1.62], [10.14, 5.04, 1.69], [10.18, 7.78, 1.72], [5.4, 10.55, 1.7], [7.81, 9.13, 1.71], [7.85, 11.88, 1.64], [10.19, 10.53, 1.6], [12.51, 9.13, 1.68], [12.62, 11.93, 1.59], [3.04, 10.53, 3.78], [3.1, 7.79, 3.78], [5.41, 9.14, 3.8], [3.07, 2.27, 3.76], [5.46, 11.96, 3.79], [7.74, 13.29, 3.72], [10.16, 14.67, 3.74], [10.22, 11.95, 3.72], [12.5, 13.3, 3.73], [5.45, 6.37, 3.79], [5.5, 3.64, 3.73], [7.78, 4.99, 3.78], [10.2, 6.39, 3.83], [10.25, 3.65, 3.77], [0.67, 0.84, 3.82], [7.82, 10.54, 3.79], [7.85, 7.77, 3.81], [10.17, 9.17, 3.78], [12.57, 10.56, 3.76], [0.73, 3.66, 3.8], [3.04, 5.01, 3.78], [1.87, 8.52, 5.88], [4.22, 7.09, 5.88], [4.27, 9.87, 5.9], [4.24, 12.61, 5.93], [6.59, 11.21, 5.89], [4.34, 1.62, 5.86], [8.99, 12.62, 5.85], [11.34, 11.26, 5.85], [11.41, 14.04, 5.89], [4.27, 4.34, 5.9], [6.62, 2.97, 5.91], [6.7, 5.72, 5.94], [9.03, 4.35, 5.94], [13.69, 15.38, 5.95], [11.46, 5.72, 5.96], [6.63, 8.45, 5.91], [8.96, 7.06, 5.95], [9.03, 9.84, 5.9], [11.38, 8.47, 5.89], [1.86, 2.93, 5.92], [1.91, 5.74, 5.88], [4.26, 8.48, 8.0], [4.3, 5.76, 8.01], [6.57, 7.09, 8.09], [6.61, 12.63, 7.96], [6.68, 9.87, 8.0], [9.01, 11.22, 7.95], [11.36, 12.63, 8.04], [11.38, 9.94, 7.93], [1.81, 7.11, 7.95], [6.62, 4.34, 8.15], [9.06, 13.98, 7.98], [11.31, 15.34, 8.09], [11.44, 4.36, 8.17], [1.93, 9.88, 8.07], [4.22, 11.19, 8.06], [9.0, 8.48, 8.09], [9.06, 5.74, 8.11], [11.33, 7.12, 8.04], [1.92, 4.33, 8.02], [1.97, 1.58, 8.11], [4.26, 2.95, 8.04], [2.93, 6.37, 10.02], [5.16, 5.18, 10.34], [5.5, 7.95, 10.2], [5.53, 10.58, 10.11], [7.84, 9.18, 10.35], [7.85, 11.93, 9.92], [10.22, 10.52, 10.11], [12.31, 8.97, 9.9], [12.41, 12.24, 10.38], [5.59, 2.27, 10.09], [10.08, 13.13, 10.34], [7.87, 3.59, 10.32], [12.66, 14.87, 10.17], [3.03, 8.98, 10.18], [3.35, 11.87, 10.35], [7.76, 6.29, 10.18], [10.17, 5.12, 10.37], [10.04, 7.86, 10.37], [0.61, 2.29, 10.14], [5.65, 13.27, 10.3], [3.08, 3.35, 10.28], [12.55, 14.09, 12.66], [9.69, 14.38, 12.5], [10.94, 11.74, 12.56], [12.14, 9.09, 12.43], [8.09, 11.93, 12.4], [9.33, 9.3, 12.58], [10.58, 6.67, 12.53], [5.14, 12.13, 12.53], [6.43, 9.49, 12.51], [7.73, 6.96, 12.67], [8.99, 4.33, 12.53], [3.56, 9.85, 12.48], [4.87, 7.08, 12.5], [6.19, 4.51, 12.54], [1.94, 7.43, 12.49], [3.29, 4.76, 12.47], [4.45, 2.14, 12.52], [1.64, 2.37, 12.59], [-0.09, 0.02, 12.55], [11.04, 13.39, 13.74], [8.17, 13.59, 13.68], [9.43, 10.99, 13.7], [10.71, 8.36, 13.74], [6.56, 11.2, 13.67], [7.82, 8.62, 13.76], [9.1, 5.99, 13.77], [3.65, 11.45, 13.74], [4.93, 8.8, 13.68], [6.22, 6.19, 13.73], [7.51, 3.6, 13.76], [2.1, 9.06, 13.72], [3.34, 6.43, 13.7], [4.63, 3.81, 13.7], [12.33, 10.77, 13.7], [1.72, 4.05, 13.69], [2.99, 1.4, 13.73], [0.11, 1.66, 13.75], [12.67, 15.78, 13.76], [11.17, 15.05, 14.97], [5.98, 2.87, 14.92], [9.56, 12.66, 14.92], [10.83, 10.05, 14.93], [6.67, 12.86, 14.91], [7.93, 10.27, 14.94], [9.22, 7.68, 14.98], [1.49, 0.7, 14.95], [5.06, 10.48, 14.93], [6.32, 7.88, 14.97], [7.6, 5.27, 14.97], [2.19, 10.7, 14.96], [3.44, 8.1, 14.93], [4.73, 5.47, 14.93], [12.45, 12.45, 14.95], [1.84, 5.69, 14.91], [3.12, 3.09, 14.94], [12.09, 7.44, 14.95], [10.48, 5.06, 14.97], [9.67, 14.32, 16.21], [4.48, 2.14, 16.2], [8.05, 11.94, 16.2], [9.32, 9.33, 16.23], [5.18, 12.15, 16.22], [6.44, 9.54, 16.23], [7.71, 6.94, 16.24], [-0.01, -0.01, 16.24], [3.57, 9.76, 16.23], [4.82, 7.15, 16.22], [6.1, 4.54, 16.21], [12.56, 14.12, 16.23], [1.96, 7.37, 16.21], [3.21, 4.76, 16.21], [10.94, 11.72, 16.2], [12.22, 9.11, 16.21], [1.61, 2.38, 16.22], [10.61, 6.72, 16.24], [8.99, 4.34, 16.23], [7.49, 3.6, 17.47], [4.59, 3.82, 17.47], [8.18, 13.6, 17.47], [9.44, 10.98, 17.46], [2.98, 1.43, 17.49], [6.56, 11.2, 17.51], [7.82, 8.6, 17.53], [0.12, 1.66, 17.53], [3.68, 11.43, 17.5], [4.95, 8.83, 17.53], [6.2, 6.22, 17.49], [12.68, 15.79, 17.52], [2.06, 9.04, 17.5], [3.34, 6.42, 17.5], [11.06, 13.39, 17.47], [12.34, 10.78, 17.47], [1.72, 4.05, 17.51], [10.73, 8.38, 17.51], [9.1, 6.0, 17.52], [1.85, 5.71, 11.47]], "top_of_the_easiest_route_A": [[10.78, 3.99, 22.34], [1.66, 9.38, 22.08], [3.86, 11.01, 22.12], [1.28, 3.96, 22.32], [1.2, 1.2, 22.13], [3.49, 2.71, 22.09], [6.07, 3.89, 22.26], [8.49, 13.6, 22.07], [10.8, 15.09, 22.11], [3.9, 8.21, 22.34], [3.76, 5.58, 22.23], [6.18, 6.66, 22.09], [8.49, 8.15, 22.32], [8.52, 5.52, 22.1], [10.83, 6.71, 22.5], [6.21, 12.27, 22.3], [6.18, 9.6, 22.48], [8.54, 10.79, 22.1], [10.92, 12.4, 22.26], [10.83, 9.56, 22.09], [1.32, 6.6, 22.24], [5.99, 2.88, 18.67], [3.14, 3.07, 18.7], [6.67, 12.86, 18.7], [7.94, 10.29, 18.73], [1.49, 0.72, 18.71], [5.06, 10.46, 18.77], [6.32, 7.89, 18.76], [10.49, 5.06, 18.76], [2.17, 10.71, 18.74], [3.45, 8.09, 18.72], [4.68, 5.48, 18.72], [11.15, 15.07, 18.68], [12.44, 12.46, 18.71], [1.85, 5.72, 18.75], [9.55, 12.66, 18.68], [10.83, 10.04, 18.68], [12.1, 7.46, 18.77], [9.22, 7.67, 18.74], [7.62, 5.27, 18.7], [6.11, 4.57, 19.76], [3.23, 4.67, 19.95], [4.56, 2.11, 19.88], [8.08, 11.99, 19.93], [1.66, 2.39, 19.91], [5.14, 12.14, 19.87], [6.49, 9.55, 20.03], [10.57, 6.72, 20.02], [0.03, -0.02, 19.91], [3.5, 9.74, 19.92], [4.81, 7.1, 19.93], [8.97, 4.28, 19.94], [12.47, 14.15, 19.89], [1.94, 7.45, 19.95], [9.67, 14.33, 19.91], [10.93, 11.7, 19.77], [12.23, 9.16, 19.92], [9.32, 9.36, 19.87], [7.72, 6.92, 19.89], [12.57, 14.66, 1.53], [3.05, 9.12, 1.64], [3.08, 11.9, 1.62], [0.72, 2.24, 1.72], [5.36, 13.28, 1.6], [3.09, 3.68, 1.62], [5.44, 2.26, 1.52], [10.13, 13.26, 1.58], [7.87, 3.66, 1.58], [3.06, 6.4, 1.68], [5.38, 5.01, 1.6], [5.5, 7.78, 1.69], [7.82, 6.39, 1.61], [10.15, 5.04, 1.69], [10.18, 7.78, 1.72], [5.41, 10.55, 1.7], [7.82, 9.13, 1.71], [7.86, 11.88, 1.64], [10.2, 10.52, 1.6], [12.52, 9.13, 1.68], [12.62, 11.92, 1.6], [3.07, 10.53, 3.79], [3.12, 7.79, 3.78], [5.43, 9.13, 3.8], [3.1, 2.26, 3.75], [5.48, 11.95, 3.79], [7.77, 13.28, 3.71], [10.19, 14.66, 3.73], [10.26, 11.94, 3.73], [12.53, 13.28, 3.74], [5.47, 6.37, 3.78], [5.53, 3.64, 3.71], [7.81, 4.98, 3.77], [10.23, 6.38, 3.82], [10.29, 3.64, 3.76], [0.69, 0.84, 3.82], [7.84, 10.54, 3.79], [7.87, 7.76, 3.8], [10.19, 9.16, 3.78], [12.59, 10.55, 3.77], [0.76, 3.66, 3.8], [3.06, 5.0, 3.77], [1.9, 8.48, 5.9], [4.26, 7.09, 5.89], [4.3, 9.86, 5.92], [4.27, 12.6, 5.94], [6.61, 11.21, 5.89], [4.37, 1.62, 5.86], [9.02, 12.61, 5.85], [11.36, 11.24, 5.88], [11.44, 14.0, 5.89], [4.31, 4.33, 5.86], [6.65, 2.93, 5.87], [6.71, 5.72, 5.91], [9.06, 4.32, 5.92], [13.72, 15.34, 5.95], [11.48, 5.71, 5.95], [6.66, 8.46, 5.91], [9.0, 7.07, 5.94], [9.06, 9.84, 5.9], [11.4, 8.46, 5.88], [1.89, 2.91, 5.9], [1.94, 5.73, 5.89], [4.33, 8.46, 8.03], [4.31, 5.7, 7.97], [6.7, 7.1, 8.06], [6.62, 12.63, 7.97], [6.72, 9.89, 8.01], [9.04, 11.23, 7.96], [11.43, 12.6, 8.07], [11.43, 9.88, 7.97], [1.89, 7.07, 8.03], [6.73, 4.32, 8.02], [9.09, 13.97, 8.0], [11.36, 15.32, 8.09], [11.49, 4.32, 8.16], [1.99, 9.83, 8.09], [4.26, 11.18, 8.06], [9.05, 8.49, 8.09], [9.14, 5.71, 8.06], [11.39, 7.12, 8.01], [1.99, 4.31, 8.01], [2.0, 1.6, 8.12], [4.3, 2.95, 8.01], [3.1, 6.29, 10.12], [5.65, 5.52, 9.95], [5.58, 7.98, 10.3], [5.57, 10.6, 10.12], [7.89, 9.23, 10.33], [7.91, 12.02, 9.93], [10.24, 10.56, 10.1], [12.55, 9.11, 9.96], [12.55, 11.97, 10.33], [5.6, 2.39, 10.1], [10.23, 13.2, 10.3], [7.9, 3.66, 10.28], [12.64, 14.74, 10.17], [3.08, 8.94, 10.22], [3.35, 11.84, 10.35], [8.01, 6.41, 10.14], [10.23, 4.98, 10.37], [10.25, 7.96, 10.33], [0.54, 2.22, 10.12], [5.68, 13.33, 10.33], [2.69, 3.46, 10.38], [12.55, 14.1, 12.68], [9.68, 14.39, 12.46], [10.95, 11.74, 12.54], [12.15, 9.09, 12.41], [8.07, 11.92, 12.41], [9.33, 9.3, 12.55], [10.56, 6.67, 12.5], [5.13, 12.14, 12.53], [6.43, 9.5, 12.51], [7.68, 6.95, 12.66], [8.98, 4.34, 12.53], [3.54, 9.87, 12.49], [4.81, 7.16, 12.6], [6.16, 4.53, 12.56], [1.99, 7.42, 12.51], [3.26, 4.79, 12.57], [4.44, 2.11, 12.54], [1.63, 2.38, 12.57], [-0.09, 0.02, 12.56], [11.03, 13.4, 13.73], [8.17, 13.6, 13.67], [9.44, 10.99, 13.68], [10.71, 8.36, 13.71], [6.56, 11.2, 13.68], [7.82, 8.62, 13.76], [9.09, 6.0, 13.76], [3.65, 11.46, 13.75], [4.92, 8.82, 13.7], [6.19, 6.2, 13.74], [7.5, 3.6, 13.75], [2.1, 9.05, 13.72], [3.32, 6.45, 13.76], [4.61, 3.8, 13.71], [12.34, 10.77, 13.67], [1.71, 4.06, 13.68], [2.97, 1.41, 13.74], [0.1, 1.66, 13.74], [12.66, 15.78, 13.76], [11.16, 15.05, 14.96], [5.97, 2.87, 14.92], [9.55, 12.66, 14.91], [10.83, 10.06, 14.9], [6.67, 12.87, 14.91], [7.93, 10.27, 14.93], [9.22, 7.68, 14.97], [1.48, 0.7, 14.96], [5.06, 10.48, 14.93], [6.32, 7.88, 14.98], [7.58, 5.28, 14.96], [2.19, 10.71, 14.97], [3.43, 8.11, 14.96], [4.72, 5.49, 14.96], [12.44, 12.44, 14.94], [1.83, 5.71, 14.92], [3.1, 3.1, 14.96], [12.09, 7.45, 14.94], [10.47, 5.06, 14.96], [9.67, 14.32, 16.2], [4.48, 2.14, 16.2], [8.05, 11.94, 16.2], [9.33, 9.33, 16.22], [5.18, 12.15, 16.22], [6.44, 9.55, 16.23], [7.72, 6.94, 16.24], [-0.02, -0.01, 16.24], [3.57, 9.77, 16.24], [4.82, 7.16, 16.24], [6.09, 4.54, 16.22], [12.56, 14.12, 16.23], [1.95, 7.37, 16.22], [3.2, 4.77, 16.22], [10.94, 11.72, 16.2], [12.21, 9.12, 16.21], [1.59, 2.38, 16.23], [10.6, 6.72, 16.23], [8.98, 4.34, 16.23], [7.49, 3.61, 17.46], [4.59, 3.82, 17.47], [8.18, 13.6, 17.47], [9.44, 10.98, 17.46], [2.98, 1.43, 17.49], [6.56, 11.2, 17.51], [7.82, 8.6, 17.53], [0.11, 1.66, 17.53], [3.68, 11.44, 17.5], [4.95, 8.83, 17.54], [6.2, 6.22, 17.49], [12.68, 15.79, 17.52], [2.05, 9.04, 17.5], [3.34, 6.42, 17.51], [11.06, 13.39, 17.47], [12.33, 10.78, 17.47], [1.72, 4.04, 17.52], [10.72, 8.39, 17.51], [9.1, 6.0, 17.52], [4.82, 4.55, 11.08]]}, "notes_on_the_results": {"doubts": ["For O as an interstitial, at the interface: in r²SCAN and RPBE, the cell without the defect is magnetic, which may be an artefact.", "For O as an interstitial, at the interface: the final single point at its lowest form is magnetic, which lowers it by 0.26 eV in r²SCAN and 0.05 eV in RPBE, and it wasn't relaxed in that state.", "For O as an interstitial, at the interface: the final single point at its highest point along [110] is magnetic, which lowers it by 0.29 eV in r²SCAN and 0.06 eV in RPBE, and it wasn't relaxed in that state.", "For O as an interstitial, at the interface: the final single point at its highest point along the normal to [110] is magnetic, which lowers it by 0.29 eV in r²SCAN and 0.06 eV in RPBE, and it wasn't relaxed in that state."]}, "run_times": ["search for forms and paths on the learned potential PET-MAD (260 atoms): 15,675 s on 16 vCPUs (AMD EPYC).", "r²SCAN relaxations of forms, paths and saddles in the DFT code, 47 runs (260 atoms): 384 to 7,092 s each on 16 vCPUs (AMD EPYC, AMD EPYC 9755, Intel Xeon, Intel Xeon 6975P-C, Intel Xeon Platinum 8175M, Intel Xeon Platinum 8488C).", "search for forms and paths on the learned potential PET-MAD, 17 runs (97 to 260 atoms): 3 to 2,606 s each on 8 vCPUs (AMD EPYC, Intel Xeon).", "r²SCAN single point, with a search for lower electronic states, in the DFT code, 14 runs (259 to 260 atoms): 136 to 235 s each on one H100.", "PBEsol stresses of the perfect crystal, for its lattice, in the DFT code (6 atoms): 76 s on 16 vCPUs (AMD EPYC).", "PBEsol single point, with a search for lower electronic states, in the DFT code, 3 runs (260 atoms): 114 to 158 s each on one H100.", "RPBE stresses of the perfect crystal, for its lattice, in the DFT code (6 atoms): 59 s on 16 vCPUs (AMD EPYC).", "RPBE single point, with a search for lower electronic states, in the DFT code, 4 runs (259 to 260 atoms): 99 to 119 s each on one H100.", "r²SCAN single point, with a search for lower electronic states, in the DFT code, in which at least one calculation stopped for want of memory (259 atoms): 4,792 s on 32 vCPUs (Intel Xeon).", "PBEsol single point, with a search for lower electronic states, in the DFT code (259 atoms): 3,434 s on 32 vCPUs (AMD EPYC).", "RPBE single point, with a search for lower electronic states, in the DFT code, in which at least one calculation stopped for want of memory (259 atoms): 1,806 s on 32 vCPUs (AMD EPYC).", "r²SCAN relaxations of forms, paths and saddles in the DFT code, 12 runs (97 atoms): 82 to 838 s each on 8 vCPUs (AMD EPYC, Intel Xeon).", "r²SCAN single point, with a search for lower electronic states, in the DFT code, 6 runs (96 to 97 atoms): 413 to 865 s each on 8 vCPUs (AMD EPYC, Intel Xeon).", "PBEsol single point, with a search for lower electronic states, in the DFT code, 4 runs (96 to 97 atoms): 175 to 594 s each on 8 vCPUs (AMD EPYC, Intel Xeon).", "RPBE single point, with a search for lower electronic states, in the DFT code, 4 runs (96 to 97 atoms): 171 to 741 s each on 8 vCPUs (AMD EPYC, Intel Xeon)."]}